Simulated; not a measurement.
{"series": "Guests on sites of In at the intrinsic stacking fault on (1 1 1) in zinc-blende InSb", "what_changes": "the guest", "about": "These values are gathered from the members' own records, and the series may have further members that aren't given here. A pair of members is compared in the methods that have both. The methods disagree on it if two put it in opposite orders, each by more than any stated margin, and it's otherwise too close to tell if one is within that margin. Signs are counted likewise. A percentage is null where the mean size is within the margin. Agreement between methods doesn't show that they're right.", "quantities": [{"quantity": "the segregation energy on the site nearest the fault's middle, in eV", "methods_and_checks": [{"for": ["Mn on a site of In, at a charge of −1"], "about": "Each energy is against a site far from the fault, and is negative where the fault binds the guest. The fault is polar: in r²SCAN an electron's potential energy steps by −0.001 eV across it, as the height rises towards the cation face. So a negative guest lies 0.001 eV higher anywhere below the fault, until free carriers screen the step. Its energies are shifted to count from the crystal on the other side, with the repeated cell's own field taken out. Every method takes r²SCAN's step, so they agree more than they otherwise would. r²SCAN relaxed a member in the DFT code, with plane waves and PAW, and any other functional is a single point on that structure, scaled to its own volume but for HSE06 and TASK. No segregation energy has been checked against a measurement."}, {"for": ["Fe on a site of In, neutral"], "about": "Each energy is against a site far from the fault, and is negative where the fault binds the guest. r²SCAN relaxed a member in the DFT code, with plane waves and PAW, and any other functional is a single point on that structure, scaled to its own volume but for HSE06 and TASK. No segregation energy has been checked against a measurement."}], "members": [{"member": "Mn on a site of In, at a charge of −1", "note": "In HSE06 the DFT code warned of gap_may_close. That is a numerical caution on a cell with little or no gap, and not a finding.", "r2SCAN": 0.006, "HSE06": -0.001, "PBEsol": 0.006}, {"member": "Fe on a site of In, neutral", "note": "In HSE06 the DFT code warned of gap_may_close. That is a numerical caution on a cell with little or no gap, and not a finding.", "r2SCAN": -0.015, "HSE06": -0.019, "PBEsol": -0.021}], "agreement": {"margin": 0.01, "all methods": {"on_each_member's_sign": {"agree": 1, "disagree": 0, "too_close_to_tell": 1}, "on_each_pair's_order": {"agree": 1, "disagree": 0}}, "HSE06 against r2SCAN": {"on_each_member's_sign": {"agree": 1, "disagree": 0, "too_close_to_tell": 1}, "on_each_pair's_order": {"agree": 1, "disagree": 0}, "mean_difference": -0.0055, "mean_absolute_difference_as_percent_of_the_mean_size": 52.4, "mean_absolute_difference_in_changes_between_members_as_percent_of_their_mean_size": 14.3}, "PBEsol against r2SCAN": {"on_each_member's_sign": {"agree": 1, "disagree": 0, "too_close_to_tell": 1}, "on_each_pair's_order": {"agree": 1, "disagree": 0}, "mean_difference": -0.003, "mean_absolute_difference_as_percent_of_the_mean_size": 28.6, "mean_absolute_difference_in_changes_between_members_as_percent_of_their_mean_size": 28.6}}}, {"quantity": "the segregation energy on the next site, 3.3 Å from the fault's middle, in eV", "methods_and_checks": [{"for": ["Mn on a site of In, at a charge of −1"], "about": "Each energy is against a site far from the fault, and is negative where the fault binds the guest. The fault is polar: in r²SCAN an electron's potential energy steps by −0.001 eV across it, as the height rises towards the cation face. So a negative guest lies 0.001 eV higher anywhere below the fault, until free carriers screen the step. Its energies are shifted to count from the crystal on the other side, with the repeated cell's own field taken out. Every method takes r²SCAN's step, so they agree more than they otherwise would. r²SCAN relaxed a member in the DFT code, with plane waves and PAW, and any other functional is a single point on that structure, scaled to its own volume but for HSE06 and TASK. No segregation energy has been checked against a measurement."}, {"for": ["Fe on a site of In, neutral"], "about": "Each energy is against a site far from the fault, and is negative where the fault binds the guest. r²SCAN relaxed a member in the DFT code, with plane waves and PAW, and any other functional is a single point on that structure, scaled to its own volume but for HSE06 and TASK. No segregation energy has been checked against a measurement."}], "members": [{"member": "Mn on a site of In, at a charge of −1", "note": "In HSE06 the DFT code warned of gap_may_close. That is a numerical caution on a cell with little or no gap, and not a finding.", "r2SCAN": -0.006, "HSE06": -0.01, "PBEsol": -0.006}, {"member": "Fe on a site of In, neutral", "note": "In HSE06 the DFT code warned of gap_may_close. That is a numerical caution on a cell with little or no gap, and not a finding.", "r2SCAN": -0.014, "HSE06": -0.018, "PBEsol": -0.02}], "agreement": {"margin": 0.01, "all methods": {"on_each_member's_sign": {"agree": 1, "disagree": 0, "too_close_to_tell": 1}, "on_each_pair's_order": {"agree": 0, "disagree": 0, "too_close_to_tell": 1}}, "HSE06 against r2SCAN": {"on_each_member's_sign": {"agree": 1, "disagree": 0, "too_close_to_tell": 1}, "on_each_pair's_order": {"agree": 0, "disagree": 0, "too_close_to_tell": 1}, "mean_difference": -0.004, "mean_absolute_difference_as_percent_of_the_mean_size": null, "mean_absolute_difference_in_changes_between_members_as_percent_of_their_mean_size": null}, "PBEsol against r2SCAN": {"on_each_member's_sign": {"agree": 1, "disagree": 0, "too_close_to_tell": 1}, "on_each_pair's_order": {"agree": 0, "disagree": 0, "too_close_to_tell": 1}, "mean_difference": -0.003, "mean_absolute_difference_as_percent_of_the_mean_size": null, "mean_absolute_difference_in_changes_between_members_as_percent_of_their_mean_size": null}}}]}